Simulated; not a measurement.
{"material": "P4₁2₁2 SiO₂(100) on Pnma P₂O₅(100)", "family": "junctions of semiconductors and insulators", "design": {"substrate": "P2O5", "film": "SiO2 P4_12_12", "fit": 1}, "method": "One abrupt interface between two stoichiometric slabs in vacuum, at 0 K, with the film strained to the substrate. Indices are on the axes of each space group's standard setting. Each crystal was relaxed beforehand in r²SCAN+rVV10 in VASP. The learned potential PET-MAD ranked its faces and endings, and with D3 chose the arrangement, and but for magnetic metals and some other magnets set the film's thinning and inner displacements and each slab's far face, which DFT holds as they are. r²SCAN+rVV10 in our DFT code (PAW, 480 eV, dipole correction) relaxed up to 6 Å on each side of the interface, and the same atoms of each slab alone, for up to three pairs of endings. The values are those of the pair with the highest work of separation less the cost of its two cuts, which is the potential's less what the bare slabs gain in DFT. Band edges are those of the unstrained bulk crystals in HSE06, plus any spin–orbit shift from r²SCAN in VASP, lined up by the atoms' potentials in each slab's middle, and followed to the interface along any field there.", "check_against_measurements": {"summary": "The valence offsets were compared with published measurements on 103 pairs, whatever face was measured, and the conduction offsets on 40, many of them derived from measured gaps. They were 0.91 and 0.93 eV off (root mean square). Half of the valence offsets were within 0.38 eV, but 19 missed by over 1 eV, and the worst by 3.9 eV. Sorted afterwards, those with a face that is said to be made neutral by a partly filled plane, or with a warning of a field, did no better than predicting no change, and those with a gap of over 6 eV were about 1.2 eV off. The work and the dipole are unchecked. About a fifth of the library was added after this comparison: most of its magnets, ordered alloys and semimetals, every crystal of over 24 atoms, and those with Pr, Nd or a noble gas.", "properties": {"valence offset": {"bar": "missed, with a mean error in a change of 0.92 eV, against a bar of 0.35 and 1.76 for predicting no change", "least_change_taken_as_resolved": "0.95 eV"}, "conduction offset": {"bar": "missed, with a mean error in a change of 0.70 eV, against a bar of 0.35 and 1.42 for predicting no change", "least_change_taken_as_resolved": "0.95 eV"}}}, "warnings": ["Only those faces of P₂O₅ that have small cells were tried, so it may have one of lower energy.", "Nothing tests how far the two crystals would react in time, or whether this interface could be grown. Other faces, endings or oxygen contents can give very different values."], "caution": "Some of these results are doubtful; see the notes after them.", "substrate": {"formula": "P2O5", "space_group": "Pnma", "lattice_lengths_A": [9.046, 4.888, 7.095], "face": "(100)", "cells_in_the_ending": 1, "outer_planes_before_relaxing": "O, P at 1.4 Å, O₃ at 1.7 Å, PO at 2.6 Å", "on_the_relaxed_bare_face": "each element's outermost atom lies at a depth of 0.0 Å for O and 1.3 Å for P", "hse06_gap_eV": 7.61, "r2scan_rvv10_gap_without_spin_orbit_coupling_eV": 6.35, "spin_orbit_coupling_included": false, "bare_ionisation_energy_eV": 10.9, "bare_electron_affinity_eV": 3.3}, "film": {"formula": "SiO2", "space_group": "P4_12_12", "lattice_lengths_A": [4.954, 4.954, 6.855], "face": "(100)", "cells_in_the_ending": 1, "outer_planes_before_relaxing": "O, SiO at 1.6 Å, SiO at 2.0 Å, O at 2.5 Å", "on_the_relaxed_bare_face": "each element's outermost atom lies at a depth of 0.0 Å for O and 1.5 Å for Si", "note": "The lattice lengths are the unstrained crystal's, and the bare levels the strained film's.", "hse06_gap_eV": 7.56, "r2scan_rvv10_gap_without_spin_orbit_coupling_eV": 6.27, "spin_orbit_coupling_included": false, "bare_ionisation_energy_eV": 13.11, "bare_electron_affinity_eV": 5.56}, "fit": "1 cell of SiO₂(100) on 1 of P₂O₅(100), with [010] along [010], in 34.7 Å² and 104 atoms; the film is strained by +3.5% and −1.3% in the plane and −0.4% along its normal", "values": {"valence_offset_eV": -2.41, "conduction_offset_eV": -2.46, "work_of_separation_J_per_m2": 1.84, "shortest_distance_across_A": 1.6, "interface_dipole_eV": -0.19, "alignment": "staggered (type II), with the lower conduction edge in SiO₂ and the higher valence edge in P₂O₅"}, "standard_errors": {}, "definitions": {"valence_offset_eV": "The film's valence edge less the substrate's.", "conduction_offset_eV": "The film's conduction edge less the substrate's.", "work_of_separation_J_per_m2": "The energy to part the interface into two relaxed slabs, with the film still strained.", "shortest_distance_across_A": "The shortest distance between an atom of the substrate and one of the film.", "interface_dipole_eV": "How far joining raises the film's levels against the substrate's, from where a common vacuum level puts them."}, "search": ["the learned potential PET-MAD, with D3's dispersion, relaxed 32 placings of 2 pairs of endings, and has a work of separation of 1.77 J/m² for this one", "P₂O₅ ends, before relaxing and in one cell of its face, in O, P at 1.4 Å, O₃ at 1.7 Å, PO at 2.6 Å", "SiO₂ ends, before relaxing and in one cell of its face, in O, SiO at 1.6 Å, SiO at 2.0 Å, O at 2.5 Å", "SiO₂ is chiral, and the search may have laid it in either hand"], "other_endings": ["in the same DFT with SiO₂ ending in O, SiO at 0.5 Å, SiO at 0.8 Å, O at 1.3 Å, which ranks 0.32 J/m² behind: valence offset +1.31 eV, conduction offset +1.26 eV, dipole +1.13 eV and work of separation 1.40 J/m², with a bare ionisation energy of 10.72 eV for SiO₂ and Si–O nearest across (its joined cell's furthest atom, of O, moved 0.99 Å; less sure, for states deep in a bare slab's gap)"], "bonding": "shortest distance across 1.60 Å (O–P, the film's atom first); contacts within 1.17 times their covalent radii and 0.7 Å of both atoms' shortest: O–P 2.9 per nm² at 1.60 Å, Si–O 2.9 per nm² at 1.66 Å", "structure": {"cell_A": [[4.888, 0.0, 0.0], [0.0, 7.095, 0.0], [0.0, 0.0, 53.76]], "symbols": "O P O O O O P P O O O O P O O P O O O O P P O O O O P O O P O O O O P P O O O O P O O P O O O O P P O O O O P O O Si O O Si O O Si O O Si O O Si O O Si O O Si O O Si O O Si O O Si O O Si O O Si O O Si O O Si O O Si O O Si O", "substrate_atoms": 56, "positions_from_the_learned_potential_A": [[3.65, 6.56, 7.33], [3.67, 5.93, 8.62], [0.01, 4.97, 8.9], [2.45, 4.96, 8.92], [3.67, 2.23, 9.03], [3.67, 6.87, 9.91], [1.22, 4.91, 9.91], [3.66, 1.34, 10.16], [1.22, 3.37, 10.26], [1.22, 5.88, 10.98], [0.01, 1.43, 11.15], [2.43, 1.43, 11.15], [1.22, 2.37, 11.47], [3.67, 4.16, 11.82], [1.22, 2.89, 12.83], [3.67, 4.65, 13.19], [4.88, 5.58, 13.54], [2.45, 5.58, 13.54], [3.67, 1.13, 13.62], [3.67, 3.62, 14.37], [1.22, 5.63, 14.52], [3.67, 2.08, 14.7], [1.22, 0.07, 14.85], [1.22, 4.67, 15.6], [0.01, 2.03, 15.68], [2.44, 2.03, 15.68], [1.22, 1.11, 16.02], [3.67, 6.48, 16.35], [1.22, 0.62, 17.39], [3.67, 5.99, 17.72], [4.88, 5.06, 18.06], [2.45, 5.06, 18.06], [3.67, 2.42, 18.14], [3.67, 7.03, 18.89], [1.22, 5.02, 19.04], [3.67, 1.47, 19.23], [1.22, 3.48, 19.38], [1.22, 5.97, 20.12], [0.01, 1.51, 20.21], [2.44, 1.51, 20.21], [1.22, 2.44, 20.56], [3.63, 4.2, 21.24], [1.21, 2.83, 21.95], [3.87, 4.51, 22.66], [0.03, 5.3, 23.28], [2.48, 5.1, 23.35], [3.55, 0.65, 22.42], [3.74, 3.04, 23.55], [1.92, 4.85, 24.75], [3.82, 1.53, 23.53], [1.27, 6.3, 25.27], [1.1, 3.71, 25.12], [0.39, 1.24, 24.21], [2.86, 1.15, 24.83], [1.43, 0.72, 25.19], [1.2, 1.23, 26.6], [1.64, 0.86, 46.43], [1.48, 0.81, 44.93], [2.92, 0.46, 44.06], [0.56, 6.56, 44.32], [3.98, 6.45, 43.85], [0.89, 2.04, 44.01], [3.58, 5.17, 43.04], [0.72, 2.4, 42.47], [4.06, 2.77, 42.13], [1.61, 3.69, 42.06], [3.16, 4.07, 41.9], [1.1, 1.11, 41.56], [3.43, 4.71, 40.46], [1.31, 0.66, 40.02], [2.83, 0.17, 39.82], [0.39, 6.47, 39.71], [3.75, 5.98, 39.51], [0.98, 1.93, 39.07], [3.55, 5.47, 37.99], [0.78, 2.43, 37.55], [4.14, 2.92, 37.35], [1.7, 3.72, 37.24], [3.22, 4.21, 37.04], [1.11, 1.16, 36.61], [3.43, 4.71, 35.52], [1.31, 0.66, 35.09], [2.83, 0.17, 34.88], [0.39, 6.47, 34.78], [3.75, 5.98, 34.58], [0.98, 1.93, 34.14], [3.55, 5.47, 33.06], [0.78, 2.43, 32.62], [4.14, 2.92, 32.42], [1.7, 3.72, 32.31], [3.22, 4.21, 32.11], [1.16, 1.21, 31.64], [3.4, 4.69, 30.58], [1.34, 0.6, 30.16], [2.88, 0.15, 29.91], [0.45, 6.36, 30.02], [3.83, 5.96, 29.68], [0.87, 1.7, 29.08], [3.78, 5.5, 28.13], [0.86, 2.46, 27.67], [4.28, 2.99, 27.32], [1.87, 3.7, 27.78], [3.29, 4.26, 27.22], [3.19, 4.88, 25.72]], "relaxed_positions_A": [[3.65, 6.56, 7.33], [3.67, 5.93, 8.62], [0.01, 4.97, 8.9], [2.45, 4.96, 8.92], [3.67, 2.23, 9.03], [3.67, 6.87, 9.91], [1.22, 4.91, 9.91], [3.66, 1.34, 10.16], [1.22, 3.37, 10.26], [1.22, 5.88, 10.98], [0.01, 1.43, 11.15], [2.43, 1.43, 11.15], [1.22, 2.37, 11.47], [3.67, 4.16, 11.82], [1.22, 2.89, 12.83], [3.67, 4.65, 13.19], [4.88, 5.58, 13.54], [2.45, 5.58, 13.54], [3.67, 1.13, 13.62], [3.67, 3.62, 14.37], [1.22, 5.63, 14.52], [3.67, 2.08, 14.7], [1.22, 0.07, 14.85], [1.22, 4.67, 15.6], [0.01, 2.03, 15.68], [2.44, 2.03, 15.68], [1.22, 1.11, 16.02], [3.67, 6.48, 16.35], [1.22, 0.62, 17.39], [3.67, 5.99, 17.72], [4.88, 5.06, 18.06], [2.45, 5.06, 18.06], [3.67, 2.42, 18.14], [3.67, 7.03, 18.89], [1.22, 5.02, 19.04], [3.67, 1.47, 19.23], [1.22, 3.48, 19.38], [1.22, 5.97, 20.12], [0.01, 1.51, 20.21], [2.44, 1.51, 20.21], [1.22, 2.44, 20.55], [3.62, 4.21, 21.23], [1.2, 2.83, 21.95], [3.87, 4.52, 22.63], [0.04, 5.32, 23.24], [2.49, 5.11, 23.36], [3.56, 0.67, 22.4], [3.77, 3.05, 23.54], [1.93, 4.86, 24.76], [3.86, 1.54, 23.5], [1.33, 6.3, 25.28], [1.09, 3.73, 25.15], [0.41, 1.24, 24.2], [2.9, 1.16, 24.81], [1.46, 0.73, 25.16], [1.23, 1.25, 26.59], [1.65, 0.86, 46.42], [1.5, 0.81, 44.92], [2.93, 0.46, 44.05], [0.58, 6.56, 44.31], [3.99, 6.45, 43.84], [0.9, 2.04, 44.0], [3.59, 5.17, 43.03], [0.73, 2.4, 42.46], [4.08, 2.77, 42.12], [1.63, 3.69, 42.05], [3.18, 4.07, 41.89], [1.11, 1.11, 41.55], [3.44, 4.71, 40.45], [1.32, 0.66, 40.01], [2.84, 0.17, 39.81], [0.4, 6.47, 39.7], [3.77, 5.98, 39.5], [1.0, 1.93, 39.06], [3.56, 5.47, 37.98], [0.79, 2.43, 37.54], [4.16, 2.92, 37.34], [1.71, 3.72, 37.23], [3.24, 4.21, 37.03], [1.12, 1.16, 36.6], [3.44, 4.71, 35.51], [1.32, 0.66, 35.08], [2.84, 0.17, 34.88], [0.4, 6.47, 34.77], [3.77, 5.98, 34.57], [1.0, 1.93, 34.13], [3.56, 5.47, 33.05], [0.79, 2.43, 32.61], [4.16, 2.92, 32.41], [1.71, 3.72, 32.3], [3.24, 4.21, 32.1], [1.17, 1.21, 31.63], [3.42, 4.69, 30.57], [1.36, 0.6, 30.15], [2.9, 0.16, 29.92], [0.47, 6.36, 30.01], [3.84, 5.96, 29.67], [0.9, 1.71, 29.07], [3.77, 5.5, 28.13], [0.87, 2.47, 27.66], [4.29, 2.98, 27.33], [1.89, 3.7, 27.76], [3.31, 4.25, 27.22], [3.21, 4.86, 25.72]], "largest_force_eV_per_A": 0.079}, "notes_on_the_results": {"warnings": ["Alone, the slab of SiO₂ has states deep in its gap, as a face that isn't fully reconstructed does. Its bare levels, the dipole and the work may therefore be far from a real surface's, and so may the line-up where the crystals hardly bond.", "The joined cell has rearranged, moving an atom of O in P₂O₅ by 1.6 Å, and another search could end elsewhere."]}, "run_times": ["structure search with the learned potential PET-MAD and D3 (104 atoms): 352 s on 16 vCPUs (Intel Xeon).", "r²SCAN+rVV10 potentials and edges of a bulk crystal in our DFT code, 2 runs (12 to 28 atoms): 4 to 7 s each on 16 vCPUs (AMD EPYC).", "HSE06 band edges of a bulk crystal in our DFT code (28 atoms): 6 s on 60 vCPUs (AMD EPYC).", "HSE06 band edges of a bulk crystal in our DFT code (12 atoms): 8 s on 16 vCPUs (AMD EPYC).", "r²SCAN+rVV10 relaxation of a slab in our DFT code, 5 runs (48 to 104 atoms): 63 to 163 s each on 16 vCPUs (Intel Xeon).", "r²SCAN+rVV10 single point of a slab in our DFT code, 5 runs (48 to 104 atoms): 28 to 100 s each on 16 vCPUs (Intel Xeon)."]}